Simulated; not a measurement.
{"subject": "Segregation of Ru to the Σ3 (111)[1-10] symmetric tilt boundary of W (bcc)", "series": ["Guests at the Σ3 (111)[1-10] symmetric tilt boundary of W (bcc), in which the guest changes", "Ru at the grain boundaries of W (bcc), in which the boundary changes", "Ru at the Σ3 (111)[1-10] symmetric tilt boundary of bcc metals, in which the host changes"], "method": "Plane-wave PAW r²SCAN, at a cutoff of 450 eV, with no spin–orbit coupling, zero-point energy or entropy. The periodic cell has 120 sites and one guest for every 0.70 nm² of the boundary, 9.0 Å from its images. Its size is fixed, and its second boundary, whose atoms are held, is 14.1 Å away. The learned potential PET-MAD proposed forms at the boundary from 16 starts. r²SCAN relaxed 6 of those forms, mostly the likeliest to be lowest. The perfect crystal, in a cell of 128 sites, was searched likewise. The starts had the guest both on sites and in holes, and an atom that it replaces goes to the perfect crystal. A guest beside a vacancy wasn't tried, and a large one may lie lower there. Relaxations ran to 0.015 eV/Å, looser than the program's default, on 6 k-points with a Gaussian smearing of 0.25 eV. Each energy is a single point on 30 k-points, at a smearing of 0.15 eV, with a search for lower electronic states, extrapolated to no smearing. In those the program solves a few k-points and interpolates to the rest, which isn't its default, and the search's trials take a coarser mesh. The other cells' meshes are about as dense. The other methods are such single points on r²SCAN's lowest structures, scaled to their own volume of W: PBEsol (360 eV, lengths × 0.9952) and RPBE (360 eV, lengths × 1.0091). Neighbours are an element's atoms up to 1.25 times as far as its nearest. A segregation energy is a form's energy less that of the guest's lowest form in the perfect crystal, so a negative one means that the boundary binds it. Whether the guest would dissolve or precipitate isn't tested.", "known_errors": "In our tests on 14 cases in metals, twice the area moved the lowest segregation energy by 0.04 eV on average (6% of the mean size, and at most 0.20 eV), and the change in the work of separation by 0.05 eV on average (5% of the mean size, and at most 0.39 eV). Harder searches on other potentials found a form over 0.05 eV lower, in the bulk or at the boundary, in none of 40 random cases, and on the faces in 1 of 40.", "lab_check": "This sort missed its lab check, of segregation energies in metals. Differences between guests' enthalpies in one metal were off by 0.43 eV, or 139% of their measured size. The median of three of our higher-energy boundaries stood for a polycrystal. Ours is the lowest site's energy at 0 K, while a measurement is made hot, and averages over many sites.", "clean_boundary": {"method": "r²SCAN", "crystal": "bcc", "sigma": 3, "disorientation_deg": 60.0, "energy_J_m2": 2.584, "excess_volume_A": 0.36, "work_of_separation_J_m2": 5.09, "roomiest_hole_radius_A": 2.16, "roomiest_hole_radius_in_the_bulk_A": 1.77, "repeat_in_coincidence_cells": 1, "found_by": "A search of 3,312 trials on interatomic potentials, ranked by the learned PET-MAD, varied the grains' slide, the boundary's number of atoms and its repeat, at the crystal's composition. r²SCAN relaxed the lowest candidates, and this is the lowest of those that ended soundly, or the simplest that ties with it. Another form lies within 3% of its energy."}, "in_the_perfect_crystal": [{"form": "in place of W", "r²SCAN": {"site_without_the_guest": {"neighbours": "14 W at a mean 2.92 Å", "Voronoi_volume_A3": 15.9}, "guest_to_neighbours_A": {"W": [2.75, 2.75, 2.75, 2.75, 2.75, 2.75, 2.75, 2.76, 3.14, 3.14, 3.14, 3.14, 3.15, 3.15]}, "guest_Voronoi_volume_A3": 16.0, "largest_move_of_the_host_A": 0.02, "guest_Bader_charge_e": -0.75}}], "at_the_boundary": [{"form": "in place of W, 1.2 Å from the plane (the tightest site)", "such_places_per_nm2": 11.5, "r²SCAN": {"site_without_the_guest": {"neighbours": "11 W at a mean 2.82 Å", "Voronoi_volume_A3": 16.0}, "guest_to_neighbours_A": {"W": [2.46, 2.53, 2.64, 2.64, 2.64, 2.95, 2.95, 2.95, 2.98, 2.98, 2.98]}, "guest_Voronoi_volume_A3": 15.5, "largest_move_of_the_host_A": 0.15, "guest_Bader_charge_e": -1.0, "segregation_energy_eV": -1.54}}, {"form": "in place of W, on the plane (the roomiest site)", "such_places_per_nm2": 5.75, "r²SCAN": {"site_without_the_guest": {"neighbours": "14 W at a mean 3.05 Å", "Voronoi_volume_A3": 19.1}, "guest_to_neighbours_A": {"W": [2.87, 2.87, 2.87, 2.87, 2.87, 2.87, 2.89, 2.89, 3.25, 3.25, 3.25, 3.25, 3.25, 3.25]}, "guest_Voronoi_volume_A3": 18.8, "largest_move_of_the_host_A": 0.04, "guest_Bader_charge_e": -0.57, "segregation_energy_eV": -1.0}}, {"form": "in place of W, 2.0 Å from the plane", "such_places_per_nm2": 11.5, "r²SCAN": {"site_without_the_guest": {"neighbours": "13 W at a mean 2.96 Å", "Voronoi_volume_A3": 17.4}, "guest_to_neighbours_A": {"W": [2.66, 2.66, 2.67, 2.72, 2.76, 2.76, 2.76, 3.16, 3.16, 3.16, 3.25, 3.25, 3.26]}, "guest_Voronoi_volume_A3": 17.1, "largest_move_of_the_host_A": 0.05, "guest_Bader_charge_e": -0.7, "segregation_energy_eV": -0.86}}, {"form": "interstitial, on the plane", "such_places_per_nm2": 5.75, "r²SCAN": {"nearest_site_of_the_clean_cell_A": 2.0, "guest_to_neighbours_A": {"W": [2.32, 2.32, 2.65, 2.65, 2.65, 2.89, 2.89, 2.9, 2.9, 2.9, 2.9]}, "guest_Voronoi_volume_A3": 14.0, "largest_move_of_the_host_A": 0.32, "guest_Bader_charge_e": -0.97, "segregation_energy_eV": -0.79}}, {"form": "in place of W, 2.9 Å from the plane", "such_places_per_nm2": 11.5, "r²SCAN": {"site_without_the_guest": {"neighbours": "14 W at a mean 2.92 Å", "Voronoi_volume_A3": 16.1}, "guest_to_neighbours_A": {"W": [2.72, 2.76, 2.76, 2.76, 2.77, 2.77, 2.77, 2.93, 3.04, 3.04, 3.05, 3.14, 3.14, 3.15]}, "guest_Voronoi_volume_A3": 16.0, "largest_move_of_the_host_A": 0.05, "guest_Bader_charge_e": -0.68, "segregation_energy_eV": -0.34}}, {"form": "near a site of W, whose atom it has pushed into a hole, 2.6 Å from the plane", "such_places_per_nm2": 11.5, "r²SCAN": {"site_without_the_guest": {"neighbours": "13 W at a mean 2.96 Å", "Voronoi_volume_A3": 17.4}, "guest_off_that_site_A": 0.64, "guest_to_neighbours_A": {"W": [2.29, 2.37, 2.63, 2.63, 2.63]}, "guest_Voronoi_volume_A3": 14.2, "largest_move_of_the_host_but_for_the_pushed_atom_A": 0.26, "guest_Bader_charge_e": -0.95, "segregation_energy_eV": -0.31}}], "lowest_form": {"segregation_energy_eV": {"r²SCAN": -1.54, "PBEsol": -1.47, "RPBE": -1.4}, "agreement": "The methods agree on the sign. In r²SCAN, PBEsol and RPBE the boundary binds the guest. They span 0.14 eV, or 9% of the largest."}, "cohesion": {"method": "The cell is parted at the weakest cut that was found for the clean boundary (others may be as weak) by 13 Å of vacuum, with a dipole correction, and relaxed. The change in the work of separation is the guest's energy on the faces less that in its lowest form at the boundary (Rice and Wang's measure), so a positive one strengthens it and a negative one embrittles it. This is ideal brittle parting, with no plasticity, and it matters only as far as the guest gathers there. r²SCAN relaxed 3 of the potential's forms on the faces.", "lab_check": "This sort passed its lab check, of the sign of a guest's effect on cohesion in metals. Most of those measurements are loose, and the size of the change is unchecked.", "with_the_guest_in_its_lowest_form_on_or_just_under_either_face": {"form": "in place of W, in the outermost plane of a face", "r²SCAN": {"site_without_the_guest": {"neighbours": "7 W at a mean 2.78 Å"}, "guest_to_neighbours_A": {"W": [2.45, 2.66, 2.66, 2.66, 2.97, 2.97, 2.98]}, "largest_move_of_the_host_A": 0.04, "guest_Bader_charge_e": -0.69, "change_in_work_function_eV": 0.03, "segregation_energy_eV": -1.64}, "change_in_work_of_separation_eV_per_guest": {"r²SCAN": -0.1, "PBEsol": 0.0, "RPBE": -0.14}, "at_this_coverage": {"r²SCAN": {"J_m2": -0.02, "percent_of_the_clean_work": -0.5}}, "agreement": "In r²SCAN and RPBE it lowers the work of separation of the boundary. In PBEsol the value is within 0.05 eV of zero. They span 0.14 eV, or 100% of the largest."}, "with_the_guest_left_where_that_cut_finds_it": "the same form"}, "structure": {"about": "The lowest form at the boundary, relaxed in r²SCAN, in Å, from the guest outwards. The boundary is normal to z.", "cell": [[8.963, 0.0, 0.0], [4.482, 7.762, 0.0], [0.0, 0.0, 28.16]], "atoms": "Ru 0.00 0.00 0.00; W 0.00 0.00 2.46; W 0.00 0.00 -2.53; W 0.00 -2.58 -0.57; W 2.23 1.29 -0.57; W -2.23 1.29 -0.57; W 2.25 -1.30 1.39; W -2.26 -1.30 1.39; W 0.00 2.61 1.39; W 2.22 -1.28 -1.51; W -2.23 -1.28 -1.51; W 0.00 2.57 -1.51; W 0.00 -2.57 3.34; W 2.22 1.29 3.34; W -2.23 1.29 3.34; W 0.00 -2.58 -3.36; W 2.23 1.29 -3.36; W -2.23 1.29 -3.36; W -2.24 -3.88 0.12; W 2.24 -3.88 0.12; W -4.48 0.00 0.12; W 2.23 -1.29 4.25; W -2.23 -1.29 4.25; W 0.00 2.58 4.25; W 2.25 -1.29 -4.28; W -2.25 -1.29 -4.28; W 0.00 2.60 -4.28; W 4.48 0.01 -2.47; W 2.25 3.88 -2.47; W 4.48 0.00 2.60; W 2.24 -3.88 2.60; W -2.25 -3.88 2.60; W 0.00 0.00 5.18; W -4.48 -2.59 -0.61; W 0.00 0.00 -5.22; W 4.48 2.59 1.38; W 4.48 2.59 -1.53; W -4.48 -2.58 -3.36; W -4.49 -2.59 3.37; W 0.00 -2.58 6.10; W 2.24 1.30 6.10; W -2.24 1.30 6.10; W 0.00 -2.58 -6.12; W 2.24 1.30 -6.11; W -2.24 1.30 -6.11; W 4.48 2.59 4.26; W 4.48 2.59 -4.28; W 2.24 -3.88 -5.21; W -2.24 -3.88 -5.21; W 4.48 0.00 -5.21; W 2.24 -3.88 5.21; W 4.48 0.01 5.21; W -2.24 -3.88 5.21; W 2.24 -1.29 7.01; W -2.24 -1.29 7.01; W 0.00 2.59 7.01; W 2.24 -1.29 -7.05; W -2.24 -1.29 -7.05; W 0.00 2.59 -7.05; W 0.00 0.00 7.94; W 0.00 0.00 -7.96; W -4.48 -2.58 6.10; W -4.48 -2.58 -6.12; W 6.71 3.88 -2.47; W 4.48 2.59 7.01; W 4.48 2.59 -7.05; W 2.24 -3.88 7.94; W 4.48 0.00 7.94; W -2.24 -3.88 7.94; W 2.24 -3.88 -7.96; W -2.24 -3.88 -7.96; W 4.48 0.01 -7.96; W 0.00 -2.58 8.85; W 2.24 1.30 8.85; W -2.24 1.30 8.85; W 0.00 -2.58 -8.85; W 2.24 1.30 -8.85; W -2.24 1.30 -8.85; W 2.24 -1.29 9.78; W -2.24 -1.29 9.78; W 0.00 2.59 9.78; W 2.24 -1.29 -9.81; W -2.24 -1.29 -9.81; W 0.00 2.59 -9.81; W -4.48 -2.58 -8.85; W -4.48 -2.58 8.85; W 0.00 0.01 10.69; W 0.00 0.01 -10.72; W 4.48 2.59 9.78; W 4.48 2.59 -9.81; W 2.24 -3.88 10.69; W 4.48 0.01 10.69; W -2.24 -3.88 10.69; W 2.24 -3.87 -10.72; W -2.24 -3.87 -10.72; W 4.48 0.01 -10.72; W 0.00 -2.58 -11.47; W 2.24 1.30 -11.47; W -2.24 1.30 -11.47; W 0.00 -2.58 11.58; W 2.24 1.30 11.58; W -2.24 1.30 11.58; W -4.48 -2.58 -11.47; W -4.48 -2.58 11.58; W 2.24 -1.29 12.54; W -2.24 -1.29 12.54; W 0.00 2.59 12.54; W 2.24 -1.29 -12.71; W -2.24 -1.29 -12.71; W 0.00 2.59 -12.71; W 0.00 0.01 13.45; W 4.48 2.59 12.54; W 4.48 2.59 -12.71; W 2.24 -3.87 13.45; W -2.24 -3.87 13.45; W 4.48 0.01 13.45; W 0.00 -2.58 -13.96; W 2.24 1.30 -13.96; W -2.24 1.30 -13.96; W -4.48 -2.58 -13.96"}, "run_times": ["relaxations with the learned potential PET-MAD, which propose the guest's sites, 3 runs (120 to 128 atoms): 57 to 89 s each on 16 vCPUs (AMD EPYC).", "r²SCAN relaxation, 17 runs (120 to 129 atoms): 291 to 1,172 s each on 8 vCPUs (AMD EPYC, AMD EPYC 9755, Intel Xeon).", "r²SCAN single point, with a search for lower electronic states, in the DFT code, 9 runs (120 to 128 atoms): 692 to 2,229 s each on 16 vCPUs (AMD EPYC, Intel Xeon, Intel Xeon 6975P-C).", "PBEsol stresses of the perfect crystal, for its lattice, in the DFT code (1 atoms): 4 s on 16 vCPUs (AMD EPYC).", "PBEsol single point, with a search for lower electronic states, in the DFT code, 6 runs (120 to 128 atoms): 153 to 788 s each on 16 vCPUs (AMD EPYC, AMD EPYC 9755, Intel Xeon, Intel Xeon 6975P-C).", "RPBE stresses of the perfect crystal, for its lattice, in the DFT code (1 atoms): 5 s on 16 vCPUs (AMD EPYC).", "RPBE single point, with a search for lower electronic states, in the DFT code, 6 runs (120 to 128 atoms): 200 to 733 s each on 16 vCPUs (AMD EPYC, AMD EPYC 9755, Intel Xeon).", "r²SCAN single point, with a search for lower electronic states, in the DFT code, 2 runs (120 atoms): 66 to 71 s each on one H100."]}